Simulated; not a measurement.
{"material": "Fm-3m PbSe(110) on I-42d CuAlS₂(110)", "family": "junctions of semiconductors and insulators", "design": {"substrate": "CuAlS2", "film": "PbSe", "fit": 1}, "method": "One abrupt interface between two stoichiometric slabs in vacuum, at 0 K, with the film strained to the substrate. Indices are on the axes of each space group's standard setting. Each crystal was relaxed beforehand in r²SCAN+rVV10 in VASP. The learned potential PET-MAD ranked its faces and endings, and with D3 chose the arrangement, and but for magnetic metals and some other magnets set the film's thinning and inner displacements and each slab's far face, which DFT holds as they are. r²SCAN+rVV10 in our DFT code (PAW, 480 eV, dipole correction) relaxed up to 6 Å on each side of the interface, and the same atoms of each slab alone, for up to three pairs of endings. The values are those of the pair with the highest work of separation less the cost of its two cuts, which is the potential's less what the bare slabs gain in DFT. Band edges are those of the unstrained bulk crystals in HSE06, plus any spin–orbit shift, lined up by the atoms' potentials in each slab's middle, and followed to the interface along any field there. The spin–orbit shifts of PbSe are HSE06's own, on that build. They're how far the whole zone's edges move, against the mean potential, when the coupling is turned on. The spin–orbit shifts of CuAlS₂ are from r²SCAN in VASP.", "check_against_measurements": {"summary": "The valence offsets were compared with published measurements on 103 pairs, whatever face was measured, and the conduction offsets on 40, many of them derived from measured gaps. They were 0.91 and 0.93 eV off (root mean square). Half of the valence offsets were within 0.38 eV, but 19 missed by over 1 eV, and the worst by 3.9 eV. Sorted afterwards, those with a face that is said to be made neutral by a partly filled plane, or with a warning of a field, did no better than predicting no change, and those with a gap of over 6 eV were about 1.2 eV off. The work and the dipole are unchecked. About a fifth of the library was added after this comparison: most of its magnets, ordered alloys and semimetals, every crystal of over 24 atoms, and those with Pr, Nd or a noble gas.", "properties": {"valence offset": {"bar": "missed, with a mean error in a change of 0.92 eV, against a bar of 0.35 and 1.76 for predicting no change", "least_change_taken_as_resolved": "0.95 eV"}, "conduction offset": {"bar": "missed, with a mean error in a change of 0.70 eV, against a bar of 0.35 and 1.42 for predicting no change", "least_change_taken_as_resolved": "0.95 eV"}}}, "known_limit": "Our DFT code often warns that a k-mesh, which is shifted off Γ, lacks the crystal's symmetry. For 107 bulk crystals with that warning, the HSE06 gaps were within 0.1 eV of VASP's. Its effect on the slabs is untested.", "warnings": ["Nothing tests how far the two crystals would react in time, or whether this interface could be grown. Other faces, endings or oxygen contents can give very different values."], "caution": "Some of these results are doubtful; see the notes after them.", "substrate": {"formula": "CuAlS2", "space_group": "I-42d", "lattice_lengths_A": [5.277, 5.277, 10.446], "face": "(110)", "cells_in_the_ending": 1, "outer_planes_before_relaxing": "CuAlS₂, CuAlS₂ at 1.9 Å", "on_the_relaxed_bare_face": "each element's outermost atom lies at a depth of 0.0 Å for S, 0.9 Å for Cu and 0.9 Å for Al", "hse06_gap_eV": 3.14, "r2scan_rvv10_gap_without_spin_orbit_coupling_eV": 2.24, "spin_orbit_coupling_included": true, "bare_ionisation_energy_eV": 6.41, "bare_electron_affinity_eV": 3.27}, "film": {"formula": "PbSe", "space_group": "Fm-3m", "lattice_lengths_A": [6.145, 6.145, 6.145], "face": "(110)", "cells_in_the_ending": 1, "outer_planes_before_relaxing": "PbSe, PbSe at 2.2 Å", "on_the_relaxed_bare_face": "each element's outermost atom lies at a depth of 0.0 Å for Se and 0.1 Å for Pb", "note": "The lattice lengths are the unstrained crystal's, and the bare levels the strained film's.", "hse06_gap_eV": 0.15, "r2scan_rvv10_gap_without_spin_orbit_coupling_eV": 0.57, "spin_orbit_coupling_included": true, "bare_ionisation_energy_eV": 4.64, "bare_electron_affinity_eV": 4.48}, "fit": "3 cells of PbSe(110) on 2 of CuAlS₂(110), with [1-1-2] along [1-10], in 78.0 Å² and 146 atoms; the film is strained by −0.8% and −1.8% in the plane and +1.4% along its normal", "values": {"valence_offset_eV": 0.54, "conduction_offset_eV": -2.44, "work_of_separation_J_per_m2": 0.65, "shortest_distance_across_A": 2.42, "interface_dipole_eV": -1.23, "alignment": "straddling (type I), with the lower conduction edge in PbSe and the higher valence edge in PbSe"}, "standard_errors": {}, "definitions": {"valence_offset_eV": "The film's valence edge less the substrate's.", "conduction_offset_eV": "The film's conduction edge less the substrate's.", "work_of_separation_J_per_m2": "The energy to part the interface into two relaxed slabs, with the film still strained.", "shortest_distance_across_A": "The shortest distance between an atom of the substrate and one of the film.", "interface_dipole_eV": "How far joining raises the film's levels against the substrate's, from where a common vacuum level puts them."}, "search": ["the learned potential PET-MAD, with D3's dispersion, relaxed 32 placings, and has a work of separation of 0.65 J/m² for this one", "CuAlS₂ ends, before relaxing and in one cell of its face, in CuAlS₂, CuAlS₂ at 1.9 Å", "PbSe ends, before relaxing and in one cell of its face, in PbSe, PbSe at 2.2 Å"], "other_endings": [], "bonding": "shortest distance across 2.42 Å (Se–Al, the film's atom first); contacts within 1.17 times their covalent radii and 0.7 Å of both atoms' shortest: Se–Al 2.6 per nm² at 2.42–2.44 Å, Pb–S 1.3 per nm² at 2.75 Å, Pb–Cu 1.3 per nm² at 3.07 Å", "structure": {"cell_A": [[4.338, 6.073, 0.0], [-8.5, 6.073, 0.0], [0.0, 0.0, 56.0]], "symbols": "S Cu Al S S Cu Al S S Cu Al S S Cu Al S S Cu Al S S Cu Al S S Cu Al S S Cu Al S S Cu Al S S Cu Al S S Cu Al S S Cu Al S S Cu Al S S Cu Al S S Cu Al S S Cu Al S S Cu Al S S Cu Al S S Cu Al S S Cu Al S Pb Se Pb Se Pb Se Pb Se Pb Se Pb Se Pb Se Pb Se Pb Se Pb Se Pb Se Pb Se Pb Se Pb Se Pb Se Pb Se Pb Se Pb Se Pb Se Pb Se Pb Se Pb Se Pb Se Pb Se Pb Se Pb Se Pb Se Pb Se Pb Se Pb Se Pb Se Pb Se Pb Se", "substrate_atoms": 80, "positions_from_the_learned_potential_A": [[-1.0, 5.33, 7.19], [-5.64, 6.25, 8.1], [-3.41, 9.49, 8.11], [-5.28, 8.42, 7.57], [0.04, 2.18, 9.37], [-1.89, 5.83, 9.21], [2.13, 3.02, 9.4], [2.25, 5.28, 9.47], [-5.29, 8.34, 11.26], [-3.12, 9.09, 11.22], [-5.27, 6.08, 11.26], [-0.98, 5.32, 11.29], [2.21, 5.33, 13.11], [2.17, 3.04, 13.13], [-2.08, 6.07, 13.13], [0.01, 2.26, 13.16], [-1.03, 5.29, 14.97], [-5.29, 6.07, 15.0], [-3.12, 9.11, 15.0], [-5.25, 8.37, 15.02], [0.04, 2.3, 16.84], [-2.08, 6.07, 16.87], [2.17, 3.04, 16.87], [2.18, 5.29, 16.89], [-5.28, 8.33, 18.71], [-3.12, 9.11, 18.73], [-5.29, 6.07, 18.73], [-1.0, 5.33, 18.76], [2.21, 5.31, 20.57], [-6.28, 9.07, 20.67], [-2.08, 6.08, 20.59], [0.03, 2.26, 20.59], [-1.01, 5.29, 22.41], [-5.12, 6.08, 22.53], [-3.11, 9.1, 22.45], [-5.26, 8.37, 22.61], [-0.1, 2.33, 24.29], [4.09, 6.23, 23.83], [2.02, 3.07, 24.4], [2.16, 5.29, 24.33], [-7.42, 5.33, 7.19], [0.78, 6.25, 8.1], [-1.33, 3.42, 8.11], [-3.2, 2.35, 7.57], [-2.04, 8.26, 9.37], [-3.97, 11.91, 9.21], [0.05, 9.09, 9.4], [-4.16, 5.28, 9.47], [1.13, 8.34, 11.26], [-1.04, 3.02, 11.22], [1.15, 6.08, 11.26], [-7.4, 5.32, 11.29], [-4.21, 5.33, 13.11], [0.09, 9.11, 13.13], [4.34, 6.07, 13.13], [-2.07, 8.33, 13.16], [-3.11, 11.37, 14.97], [1.13, 6.07, 15.0], [-1.04, 3.04, 15.0], [-3.17, 2.3, 15.02], [-2.04, 8.37, 16.84], [4.34, 6.07, 16.87], [0.09, 9.11, 16.87], [-4.24, 5.29, 16.89], [1.14, 8.33, 18.71], [-1.04, 3.04, 18.73], [1.13, 6.07, 18.73], [-7.42, 5.33, 18.76], [-4.21, 5.32, 20.57], [0.07, 9.09, 20.59], [-8.49, 6.08, 20.6], [-2.09, 8.33, 20.58], [-7.34, 5.29, 22.39], [1.16, 6.11, 22.46], [-1.07, 3.02, 22.42], [-3.2, 2.33, 22.49], [-2.0, 8.31, 24.2], [-2.54, 6.16, 23.79], [-4.22, 3.02, 24.42], [-4.44, 5.27, 24.57], [-6.79, 5.64, 48.76], [1.74, 2.58, 48.81], [-4.62, 8.66, 46.85], [-4.65, 5.62, 46.82], [-6.79, 5.62, 44.38], [1.74, 2.61, 44.39], [-4.62, 8.67, 42.29], [-4.65, 5.63, 42.29], [-6.79, 5.63, 40.09], [1.74, 2.59, 40.09], [-4.62, 8.67, 37.88], [-4.65, 5.63, 37.88], [-6.79, 5.63, 35.68], [1.74, 2.59, 35.68], [-4.62, 8.67, 33.48], [-4.65, 5.63, 33.48], [-6.81, 5.61, 31.29], [1.58, 2.59, 31.28], [-4.55, 8.69, 29.11], [-4.7, 5.62, 28.75], [-6.74, 5.6, 26.62], [-6.35, 8.59, 26.76], [-2.51, 5.64, 48.76], [-2.48, 8.65, 48.81], [-0.34, 8.66, 46.85], [-0.37, 5.62, 46.82], [-2.51, 5.62, 44.38], [-2.48, 8.68, 44.39], [-0.34, 8.67, 42.29], [-0.37, 5.63, 42.29], [-2.51, 5.63, 40.09], [-2.48, 8.67, 40.09], [-0.34, 8.67, 37.88], [-0.37, 5.63, 37.88], [-2.51, 5.63, 35.68], [-2.48, 8.67, 35.68], [-0.34, 8.67, 33.48], [-0.37, 5.63, 33.48], [-2.48, 5.63, 31.31], [-2.45, 8.67, 31.39], [-0.34, 8.67, 28.93], [-0.44, 5.6, 29.15], [-2.52, 5.73, 26.85], [-2.54, 8.64, 27.26], [1.77, 5.64, 48.76], [-2.54, 2.58, 48.81], [-0.4, 2.59, 46.85], [3.91, 5.62, 46.82], [1.77, 5.62, 44.38], [-2.54, 2.61, 44.39], [-0.4, 2.59, 42.29], [3.91, 5.63, 42.29], [1.77, 5.63, 40.09], [-2.54, 2.59, 40.09], [-0.4, 2.59, 37.88], [3.91, 5.63, 37.88], [1.77, 5.63, 35.68], [-2.54, 2.59, 35.68], [-0.4, 2.59, 33.48], [3.91, 5.63, 33.48], [1.77, 5.66, 31.26], [-2.41, 2.59, 31.28], [-0.33, 2.6, 29.09], [4.02, 5.67, 28.96], [1.74, 5.67, 27.01], [-3.02, 2.49, 26.45]], "relaxed_positions_A": [[-1.0, 5.33, 7.19], [-5.64, 6.25, 8.1], [-3.41, 9.49, 8.11], [-5.28, 8.42, 7.57], [0.04, 2.18, 9.37], [-1.89, 5.83, 9.21], [2.13, 3.02, 9.4], [2.25, 5.28, 9.47], [-5.29, 8.34, 11.26], [-3.12, 9.09, 11.22], [-5.27, 6.08, 11.26], [-0.98, 5.32, 11.29], [2.21, 5.33, 13.11], [2.17, 3.04, 13.13], [-2.08, 6.07, 13.13], [0.01, 2.26, 13.16], [-1.03, 5.29, 14.97], [-5.29, 6.07, 15.0], [-3.12, 9.11, 15.0], [-5.25, 8.37, 15.02], [0.04, 2.3, 16.84], [-2.08, 6.07, 16.87], [2.17, 3.04, 16.87], [2.18, 5.29, 16.89], [-5.28, 8.33, 18.71], [-3.12, 9.11, 18.73], [-5.29, 6.07, 18.73], [-1.0, 5.33, 18.76], [2.21, 5.32, 20.58], [-6.29, 9.08, 20.67], [-2.08, 6.08, 20.58], [0.03, 2.26, 20.6], [-1.02, 5.29, 22.42], [-5.16, 6.06, 22.55], [-3.11, 9.09, 22.46], [-5.26, 8.36, 22.61], [-0.1, 2.33, 24.3], [4.06, 6.22, 23.87], [2.02, 3.06, 24.4], [2.13, 5.29, 24.33], [-7.42, 5.33, 7.19], [0.78, 6.25, 8.1], [-1.33, 3.42, 8.11], [-3.2, 2.35, 7.57], [-2.04, 8.26, 9.37], [-3.97, 11.91, 9.21], [0.05, 9.09, 9.4], [-4.16, 5.28, 9.47], [1.13, 8.34, 11.26], [-1.04, 3.02, 11.22], [1.15, 6.08, 11.26], [-7.4, 5.32, 11.29], [-4.21, 5.33, 13.11], [0.09, 9.11, 13.13], [4.34, 6.07, 13.13], [-2.07, 8.33, 13.16], [-3.11, 11.37, 14.97], [1.13, 6.07, 15.0], [-1.04, 3.04, 15.0], [-3.17, 2.3, 15.02], [-2.04, 8.37, 16.84], [4.34, 6.07, 16.87], [0.09, 9.11, 16.87], [-4.24, 5.29, 16.89], [1.14, 8.33, 18.71], [-1.04, 3.04, 18.73], [1.13, 6.07, 18.73], [-7.42, 5.33, 18.76], [-4.21, 5.33, 20.59], [0.07, 9.11, 20.6], [-8.49, 6.08, 20.59], [-2.09, 8.34, 20.59], [-7.37, 5.29, 22.41], [1.15, 6.12, 22.45], [-1.06, 3.02, 22.42], [-3.2, 2.33, 22.5], [-2.0, 8.31, 24.22], [-2.57, 6.16, 23.82], [-4.22, 3.02, 24.43], [-4.45, 5.26, 24.58], [-6.78, 5.63, 48.74], [1.74, 2.57, 48.78], [-4.62, 8.65, 46.83], [-4.64, 5.62, 46.8], [-6.78, 5.62, 44.36], [1.75, 2.6, 44.37], [-4.62, 8.66, 42.27], [-4.64, 5.62, 42.27], [-6.78, 5.62, 40.06], [1.75, 2.59, 40.06], [-4.62, 8.66, 37.86], [-4.64, 5.62, 37.86], [-6.78, 5.62, 35.66], [1.75, 2.59, 35.66], [-4.62, 8.66, 33.45], [-4.64, 5.62, 33.45], [-6.8, 5.61, 31.28], [1.6, 2.58, 31.27], [-4.55, 8.7, 29.13], [-4.69, 5.62, 28.75], [-6.71, 5.59, 26.61], [-6.33, 8.57, 26.77], [-2.5, 5.63, 48.74], [-2.48, 8.64, 48.78], [-0.34, 8.65, 46.83], [-0.36, 5.62, 46.8], [-2.5, 5.62, 44.36], [-2.48, 8.67, 44.37], [-0.34, 8.66, 42.27], [-0.37, 5.62, 42.27], [-2.5, 5.62, 40.06], [-2.48, 8.66, 40.06], [-0.34, 8.66, 37.86], [-0.37, 5.62, 37.86], [-2.5, 5.62, 35.66], [-2.48, 8.66, 35.66], [-0.34, 8.66, 33.45], [-0.37, 5.62, 33.45], [-2.48, 5.63, 31.31], [-2.45, 8.66, 31.37], [-0.31, 8.69, 28.94], [-0.44, 5.59, 29.15], [-2.5, 5.79, 26.87], [-2.53, 8.67, 27.29], [1.78, 5.63, 48.74], [-2.54, 2.57, 48.78], [-0.4, 2.58, 46.83], [3.92, 5.62, 46.8], [1.78, 5.62, 44.36], [-2.53, 2.6, 44.37], [-0.39, 2.59, 42.27], [3.91, 5.62, 42.27], [1.77, 5.62, 40.06], [-2.53, 2.59, 40.06], [-0.39, 2.59, 37.86], [3.91, 5.62, 37.86], [1.77, 5.62, 35.66], [-2.53, 2.59, 35.66], [-0.39, 2.59, 33.45], [3.91, 5.62, 33.45], [1.79, 5.66, 31.25], [-2.43, 2.58, 31.27], [-0.33, 2.6, 29.08], [4.03, 5.67, 28.99], [1.76, 5.68, 27.03], [-3.01, 2.48, 26.46]], "largest_force_eV_per_A": 0.022}, "notes_on_the_results": {"warnings": ["Spin–orbit coupling may close or invert PbSe's gap, so its edges may be out by a few tenths of an eV.", "The comparison with measurements had no search of the whole zone, and took every spin–orbit shift from r²SCAN, so it doesn't test how the edges of PbSe are found here."]}, "run_times": ["structure search with the learned potential PET-MAD and D3 (146 atoms): 239 s on 16 vCPUs (AMD EPYC).", "r²SCAN+rVV10 potentials and edges of a bulk crystal in our DFT code, 2 runs (2 to 8 atoms): 4 to 6 s each on 16 vCPUs (AMD EPYC).", "HSE06 band edges of a bulk crystal in our DFT code, 2 runs (2 to 8 atoms): 6 to 15 s each on 16 vCPUs (AMD EPYC).", "r²SCAN+rVV10 relaxation of a slab in our DFT code, 3 runs (66 to 146 atoms): 54 to 172 s each on 16 vCPUs (AMD EPYC, Intel Xeon).", "r²SCAN+rVV10 single point of a slab in our DFT code, 3 runs (66 to 146 atoms): 48 to 399 s each on 16 vCPUs (AMD EPYC, Intel Xeon).", "HSE06 band edges of CuAlS₂, at listed points and over the zone, in our DFT code (8 atoms): 19 s on 16 vCPUs (AMD EPYC).", "HSE06 band edges of PbSe, at listed points and over the zone, in our DFT code (2 atoms): 9 s on 16 vCPUs (Intel Xeon).", "HSE06 band edges of PbSe over the zone, without and with spin–orbit coupling, each started from r²SCAN, in our DFT code (2 atoms): 41 s on 16 vCPUs (Intel Xeon)."]}